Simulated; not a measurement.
{"series": "Adsorption of ammonia and the primary amines, RNH2, on α-cristobalite SiO₂(101) with 2.4 OSiMe₃ and 2.4 OH per nm², beyond DFT", "what_changes": "the group R", "about": "These values are gathered from the members' own records, and the series may have further members that aren't given here. A pair of members is compared in the methods that have both. The methods disagree on it if two put it in opposite orders, each by more than any stated margin, and it's otherwise too close to tell if one is within that margin. Signs are counted likewise. A percentage is null where the mean size is within the margin. Agreement between methods doesn't show that they're right.", "quantities": [{"quantity": "adsorption energy, in eV", "methods_and_checks": ["Plane-wave PAW DFT, with one adsorbate in a periodic slab's cell. A learned potential proposed the poses, r²SCAN+rVV10 relaxed the best, and the other functionals took its lowest structure, which they relaxed again on metals and left as it was elsewhere, so another form may be lower in them. Each value is for the lowest structure found in which the adsorbate stays whole, counted from the clean slab and the free adsorbate, and is negative for binding. A member that reacted in every start, or in effect in its lowest structure, is missing. Reactions weren't searched for and no barrier was calculated, so a member with no remark on a lower product may be only metastable too. Members can also differ in their cell, as each one's coverage shows, and unlike surfaces in their slab's thickness and in how fully they're ended. The methods beyond DFT are single points on r²SCAN+rVV10's structures. The RPA takes the whole slab and PBEsol's orbitals, and rSE adds renormalised single excitations. A CCSD(T)-corrected value is RPA+rSE's on the slab, or failing that r²SCAN+rVV10's, plus CCSD(T)'s difference from it on a capped cluster."], "members": [{"member": "NH3", "note": "0.6 per nm²; hydrogen-bonded, reaching below the outermost atoms; in r²SCAN+rVV10 its class is unchecked against measurements; in CCSD(T) its class is unchecked against measurements", "CCSD(T)-corrected": -0.68, "RPA+rSE": -0.71, "RPA": -0.57, "r²SCAN+rVV10": -0.77, "rev-vdW-DF2": -0.72, "RPBE-D3": -0.67, "HSE06-D3": -0.73, "ωB97M-V": -0.71}, {"member": "MeNH2", "note": "0.6 per nm²; hydrogen-bonded, reaching below the outermost atoms; in r²SCAN+rVV10 its class is unchecked against measurements; its own record has a doubt; in CCSD(T) its class is unchecked against measurements", "CCSD(T)-corrected": -0.74, "RPA+rSE": -0.78, "RPA": -0.63, "r²SCAN+rVV10": -0.82, "rev-vdW-DF2": -0.8, "RPBE-D3": -0.78, "HSE06-D3": -0.82, "ωB97M-V": -0.77}, {"member": "aniline", "note": "0.6 per nm²; hydrogen-bonded, reaching below the outermost atoms; in r²SCAN+rVV10 its class is unchecked against measurements; its own record has a doubt; in CCSD(T) its class is unchecked against measurements", "CCSD(T)-corrected": -0.81, "RPA+rSE": -0.82, "RPA": -0.67, "r²SCAN+rVV10": -0.84, "rev-vdW-DF2": -0.76, "RPBE-D3": -0.78, "HSE06-D3": -0.87, "ωB97M-V": -0.9}], "agreement": {"margin": 0.05, "all methods": {"on_each_member's_sign": {"agree": 3, "disagree": 0}, "on_each_pair's_order": {"agree": 0, "disagree": 0, "too_close_to_tell": 3}}, "RPA+rSE against CCSD(T)-corrected": {"on_each_member's_sign": {"agree": 3, "disagree": 0}, "on_each_pair's_order": {"agree": 2, "disagree": 0, "too_close_to_tell": 1}, "mean_difference": -0.0267, "mean_absolute_difference_as_percent_of_the_mean_size": 3.6, "mean_absolute_difference_in_changes_between_members_as_percent_of_their_mean_size": 23.1}, "RPA against CCSD(T)-corrected": {"on_each_member's_sign": {"agree": 3, "disagree": 0}, "on_each_pair's_order": {"agree": 2, "disagree": 0, "too_close_to_tell": 1}, "mean_difference": 0.12, "mean_absolute_difference_as_percent_of_the_mean_size": 16.1, "mean_absolute_difference_in_changes_between_members_as_percent_of_their_mean_size": 23.1}, "r²SCAN+rVV10 against CCSD(T)-corrected": {"on_each_member's_sign": {"agree": 3, "disagree": 0}, "on_each_pair's_order": {"agree": 1, "disagree": 0, "too_close_to_tell": 2}, "mean_difference": -0.0667, "mean_absolute_difference_as_percent_of_the_mean_size": 9.0, "mean_absolute_difference_in_changes_between_members_as_percent_of_their_mean_size": 46.2}, "rev-vdW-DF2 against CCSD(T)-corrected": {"on_each_member's_sign": {"agree": 3, "disagree": 0}, "on_each_pair's_order": {"agree": 1, "disagree": 0, "too_close_to_tell": 2}, "mean_difference": -0.0167, "mean_absolute_difference_as_percent_of_the_mean_size": 6.7, "mean_absolute_difference_in_changes_between_members_as_percent_of_their_mean_size": 84.6}, "RPBE-D3 against CCSD(T)-corrected": {"on_each_member's_sign": {"agree": 3, "disagree": 0}, "on_each_pair's_order": {"agree": 2, "disagree": 0, "too_close_to_tell": 1}, "mean_difference": 0.0, "mean_absolute_difference_as_percent_of_the_mean_size": 3.6, "mean_absolute_difference_in_changes_between_members_as_percent_of_their_mean_size": 53.8}, "HSE06-D3 against CCSD(T)-corrected": {"on_each_member's_sign": {"agree": 3, "disagree": 0}, "on_each_pair's_order": {"agree": 2, "disagree": 0, "too_close_to_tell": 1}, "mean_difference": -0.0633, "mean_absolute_difference_as_percent_of_the_mean_size": 8.5, "mean_absolute_difference_in_changes_between_members_as_percent_of_their_mean_size": 23.1}, "ωB97M-V against CCSD(T)-corrected": {"on_each_member's_sign": {"agree": 3, "disagree": 0}, "on_each_pair's_order": {"agree": 3, "disagree": 0}, "mean_difference": -0.05, "mean_absolute_difference_as_percent_of_the_mean_size": 6.7, "mean_absolute_difference_in_changes_between_members_as_percent_of_their_mean_size": 46.2}}}]}